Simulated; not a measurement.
{"formula": "Cm2Se2S", "space_group": "Cmcm", "property": "orbital make-up of the electronic states", "method": {"name": "r²SCAN+rVV10, with Löwdin's projections of the states", "program": "our DFT code", "known_error": "In our tests on 61 crystals, our DFT code and VASP agreed within 0.05 eV on a centre and 1 point on a share nine times in ten, but another choice of orbitals often changes a share by 10 to 60% of itself, and typically moves a centre by 0.1 eV, or by 0.3 for an early metal's d and 0.7 for a metal's p."}, "notes": ["Our DFT code projects the states on free atoms' orbitals, made orthogonal by Löwdin's method, and our own script averages over energy, so counts and shares are approximate.", "A shell's centre is the mean energy of the middle 80% of its filled states, over all its element's atoms, and its marks are the means around their 10% and 90% points. Its count includes its share of the bonds, so a formally empty shell has one too.", "Energies are from the valence-band top, and states are counted down to −12 eV, or −17 for Cm 6d, Se 4p and S 3p. A shell may have gaps between its marks, so its centre is a mean and needn't be a level. Weight in a distant band can pull a mark far out, and the centre too.", "In reality the 5f states of Cm are much changed by spin–orbit coupling and by correlation, which are left out, so their figures are only a rough guide.", "The shares of the highest filled and the lowest empty state are means over any states that are degenerate with them. Those within 0.3 eV can differ, since a flatter band nearby can outweigh that state.", "The rest of the states lies in shells that aren't named, such as most elements' outer s, or in no orbital, as between the atoms. Most metals' empty p shells aren't projected on, so their neighbours' counts and shares take in part of that weight.", "The d shell of Cm is wide enough to take in part of the neighbours' states, so its weight in the filled states can be too high.", "These states are calculated without spin–orbit coupling, which would split Se 4p.", "The remaining notes are on the crystal's structure and ground state.", "Nearly all the compounds of Cm from which the hull is built are copies of like elements' compounds, so a missing competing phase is likelier than usual.", "r²SCAN+rVV10 can choose the wrong magnetic order, or give one to a crystal that really has none."], "caution": "The crystal's structure or ground state is in some doubt; see the notes after the results.", "structure": {"cell": {"a": 4.04, "b": 13.298, "c": 9.614}, "sites": [["Cm", "4a", 0, 0, 0], ["Cm", "4c", 0, 0.2612, 0.25], ["Se", "8f", 0, 0.3515, 0.5662], ["S", "4c", 0, 0.9032, 0.25]], "relaxed_in": "r²SCAN+rVV10", "starting_structure": "a guess, made by putting other elements into another crystal's structure, with its cell estimated from like compounds, by learned potentials and a fit to DFT's volumes"}, "values": {"filled_shells": {"Cm 6d": {"electrons_per_atom": 1.9, "centre_eV": null, "lower_mark_eV": null, "upper_mark_eV": -1.5}, "Cm 5f": {"electrons_per_atom": 7.1, "centre_eV": -3.21, "lower_mark_eV": -3.6, "upper_mark_eV": -2.4}, "Se 4p": {"electrons_per_atom": 4.6, "centre_eV": -2.51, "lower_mark_eV": -4.2, "upper_mark_eV": -1.1}, "S 3p": {"electrons_per_atom": 4.6, "centre_eV": -3.02, "lower_mark_eV": -4.4, "upper_mark_eV": -1.5}}, "shares_within_0.3_eV_of_the_valence_band_top_percent": {"Se 4p": 64, "S 3p": 20, "Cm 5f": 10, "Cm 6d": 3, "the rest": 3}, "shares_within_0.3_eV_of_the_conduction_band_bottom_percent": {"Cm 6d": 77, "Cm 5f": 13, "Se 4p": 5, "S 3p": 1, "the rest": 5}, "shares_of_the_highest_filled_state_percent": {"Se 4p": 69, "S 3p": 20, "Cm 5f": 9, "Cm 6d": 1, "the rest": 2}, "shares_of_the_lowest_empty_state_percent": {"Cm 6d": 83, "Cm 5f": 8, "Se 4p": 3, "S 3p": 1, "the rest": 5}}, "ground_state": {"method": "r²SCAN+rVV10", "program": "our DFT code", "energy_above_hull_meV_per_atom": 14, "magnetic_order": "ferrimagnetic"}, "notes_on_the_results": {"notes": ["Part of Cm 6d lies far down, among the s bands, which pull its lower mark down to −12.5 eV, and can pull its centre too, which comes out at −4.18 eV, so neither is given as a value.", "The remaining notes are on the crystal's structure and ground state.", "Its opposed Cm moments are equal, as in an antiferromagnet, and it counts as ferrimagnetic only because no symmetry relates their sites.", "At its size, the gap in r²SCAN+rVV10 is typically 20 to 40% too narrow, by our tests, and can be under half the real one."]}, "run_times": {"this_property": ["Our DFT code, r²SCAN+rVV10 single point with density of states (10 atoms, 192 k-points, 1,176-point k-mesh for the density of states, spin-polarised): 44 s on 16 vCPUs (AMD EPYC)."]}}